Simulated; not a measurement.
{"property": "ideal shear strength", "host": "Ge", "host_structure": "diamond-cubic", "load": "shear on (1 1 1) along [1 1 -2]", "guest": "Sb on 1 of 16 Ge sites", "cell": "Ge15Sb", "series": ["The ideal strength of diamond-cubic Ge in shear on (1 1 1) along [1 1 -2], with a guest on 1 of 16 Ge sites", "The ideal strength of diamond-cubic Ge in shear on (1 1 1) along [1 1 -2], by its share of Sb on Ge sites"], "definition": "The crystal's (1 1 1) planes, whose normal is z, are sheared evenly towards [1 1 -2], which is x, with its atoms and the other five stresses relaxed. The guests form an ordered, neutral superlattice, whether or not so much would dissolve. Its planes of guests can set the peak, so a random solution's strength may be quite different. The ideal strength is the first peak of the true stress against the engineering strain, along a path that keeps the cell's periodicity and the symmetry that the load leaves. It is an upper bound for a crystal with no defects, and real ones usually fail far below it.", "method": "r²SCAN, PBEsol and RPBE each relaxed the crystal and followed its own path, in VASP 6.6.1 (a patched build), in a cell of 16 atoms with 216 k-points and Gaussian smearing of 0.1 eV. All values are from plane waves to 600 eV and the PAW datasets Ge_d_GW and Sb_d_GW. Stresses were corrected for the basis's Pulay stress. An optimiser of ours relaxed whatever the load's symmetry leaves free, until what was left should change the stress by about 1% or 0.02 GPa, though a point, even the peak, can be some 6% high where the crystal is about to give way. The highest point was then nudged, within that symmetry, and relaxed again more tightly. A fall of under 2% or 0.1 GPa isn't counted as a peak. The peak is the highest calculated point, so its strain can be off by half a step, and its stress can be about 2% low. HSE06 is a single point at r²SCAN's peak, on 8 k-points. Its stress is the slope of its energy along that path, with r²SCAN's change to the finer mesh added, so it only estimates its own peak. The runs had no spin, and at the highest stress a start from parallel moments found no lower state. With no load, the cell was also relaxed from a shake, which found nothing over 0.015 eV lower. It was then relaxed with each unlike bond of the guest pulled open by 1 Å, which found nothing over 0.01 eV lower. The pure host's path, on its own usual k-mesh, was tested near its highest stress, and further back if it was unstable there. The test took the phonons by finite displacements (Phonopy), at the 16 wavevectors of a supercell of 32 atoms with 64 k-points, and long waves in every direction from the elastic constants under that stress. It misses instabilities at other wavevectors, and any that has healed by that strain. Wavevectors are in the conventional cell's reciprocal vectors. Gaps are those on the k-mesh. There is no spin–orbit coupling, zero-point motion or temperature.", "known_errors": "Values of this sort haven't been checked against measurements. In a sample of cases, a finer k-mesh with less smearing moved most peaks by under 1%, but several metals' by up to 7%. Where a curve pauses, the mesh can also decide whether that pause counts as the first peak, and so change the value severalfold. Single points in a second code, our DFT code, on the same structures gave most peak stresses within 2%, and all over 1 GPa within 6%. Where PBEsol's peak was estimated in the same way as HSE06's, as a test, it missed that functional's own by 1% at the median, but by over 10% in a few cases. With free carriers the first slope is less certain than the peak. On the finer mesh with less smearing it rose by 6% with B in Si, though it didn't move with Si in AlN.", "doubts": ["Some of these results are doubtful; see the notes after them."], "peak_stress_GPa": {"r2SCAN": 5.23, "PBEsol": 3.69, "RPBE": 4.1, "HSE06": 5.31}, "agreement": "The methods span 1.62 GPa, or 35% of their mean size.", "strain_at_the_peak_percent": {"r2SCAN": 38.5, "PBEsol": 26.6, "RPBE": 31.5}, "how_the_path_ends": {"r2SCAN, PBEsol and RPBE": "The stress passes through a smooth peak."}, "earlier_instability": "Whether a distortion that the path forbids sets in earlier wasn't tested. In r²SCAN, in the pure host, no tested phonon or long wave is clearly unstable at a strain of 24.5%, where the stress is 98% of its highest.", "pure_host_peak_stress_on_the_same_k_points_GPa": {"r2SCAN": 6.19, "PBEsol": 4.73, "RPBE": 4.94}, "change_from_the_pure_host_percent": {"r2SCAN": -15.6, "PBEsol": -22.1, "RPBE": -17.0}, "agreement_on_the_change": "The methods agree on the sign. They span 6.5 percentage points, or 36% of their mean size.", "unstrained_crystal": {"space_group": "F-43m (216)", "conventional_cell_to_which_the_indices_refer_as_a_mean_over_the_supercell": {"r2SCAN": {"a_ang": 5.768}, "PBEsol": {"a_ang": 5.759}, "RPBE": {"a_ang": 5.921}}, "volume_that_the_guest_adds_good_to_about_1_r2SCAN_ang3": 17.2, "structure_r2SCAN": {"cell_ang": [[-2.355, 4.079, 6.661], [-2.355, -4.079, 6.661], [4.71, 0.0, 6.661]], "atoms_ang": ["Ge 0.000 0.000 2.649", "Ge 2.377 0.000 3.315", "Ge 2.212 0.000 5.778", "Ge -1.188 -2.058 3.315", "Ge -1.106 -1.916 5.778", "Ge 1.188 -2.058 6.676", "Ge 1.171 -2.028 9.163", "Ge -1.188 2.058 3.315", "Ge -1.106 1.916 5.778", "Ge 1.188 2.058 6.676", "Ge 1.171 2.028 9.163", "Ge -2.377 0.000 6.676", "Ge -2.342 0.000 9.163", "Ge 0.000 0.000 9.991", "Ge 0.000 0.000 12.475", "Sb 0.000 0.000 0.000"]}}, "path_r2SCAN": {"columns": ["strain_percent", "stress_GPa", "energy_meV_per_atom", "volume_change_percent", "strain_along_z_percent", "the_Ge–Ge_bond_that_stretches_most_ang", "gap_eV"], "rows": ["0.0 | 0.0 | 0.0 | 0.0 | 0.0 | 2.487 | 0.0", "1.4 | 0.22 | 0.2 | -0.1 | 0.2 | 2.488 | 0.0", "3.5 | 0.57 | 1.4 | -0.1 | 0.6 | 2.491 | 0.0", "7.0 | 1.22 | 6.0 | -0.4 | 0.8 | 2.494 | 0.0", "10.5 | 2.01 | 14.5 | -0.8 | 0.9 | 2.498 | 0.0", "14.0 | 2.77 | 27.1 | -1.2 | 1.0 | 2.503 | 0.0", "17.5 | 3.57 | 43.8 | -1.6 | 1.0 | 2.509 | 0.0", "21.0 | 4.24 | 64.5 | -1.9 | 0.9 | 2.519 | 0.0", "24.5 | 4.73 | 88.3 | -2.3 | 0.7 | 2.531 | 0.0", "28.0 | 5.05 | 114.7 | -3.0 | 0.5 | 2.542 | 0.0", "31.5 | 5.12 | 142.1 | -3.7 | 0.2 | 2.556 | 0.0", "35.0 | 5.15 | 169.3 | -4.4 | -0.1 | 2.573 | 0.0", "38.5 | 5.23 | 197.1 | -5.2 | -0.5 | 2.596 | 0.0", "40.2 | 5.11 | 210.8 | -5.7 | -0.7 | 2.607 | 0.0", "42.0 | 4.96 | 223.6 | -6.1 | -0.7 | 2.621 | 0.0"]}, "path_PBEsol_strain_percent_and_stress_GPa": "0.0 0.0; 1.4 0.21; 3.5 0.54; 7.0 1.07; 10.5 1.72; 14.0 2.33; 17.5 2.93; 21.0 3.34; 24.5 3.65; 26.6 3.69; 28.0 3.65; 29.8 3.55; 31.5 3.52", "path_RPBE_strain_percent_and_stress_GPa": "0.0 0.0; 1.4 0.3; 3.5 0.72; 7.0 1.39; 10.5 2.06; 14.0 2.6; 17.5 3.12; 21.0 3.56; 24.5 3.91; 28.0 4.07; 31.5 4.1; 35.0 4.09; 38.5 3.84", "at_the_highest_stress_r2SCAN": {"space_group": "Cm (8)", "stresses_xx_yy_zz_yz_xz_xy_GPa_tension_positive": [0.0, 0.0, 0.01, 0.0, 5.23, 0.0], "bonds_in_the_cell_with_their_lengths_unstrained_and_here_ang": ["2 Ge–Ge: 2.49 to 2.60", "3 Ge–Ge: 2.49 to 2.59", "1 Ge–Sb: 2.65 to 2.75", "1 Ge–Ge: 2.49 to 2.58", "1 Ge–Sb: 2.65 to 2.74", "2 Ge–Ge: 2.48 to 2.56", "4 Ge–Ge: 2.47 to 2.54", "4 more sets", "2 Ge–Ge: 2.49 to 2.47", "2 Ge–Ge: 2.47 to 2.45", "4 Ge–Ge: 2.49 to 2.46"], "structure": {"cell_ang": [[0.365, 4.165, 6.625], [0.365, -4.165, 6.625], [6.963, 0.0, 6.625]], "atoms_ang": ["Ge 1.155 0.000 2.614", "Ge 3.551 0.000 3.246", "Ge 4.304 0.000 5.609", "Ge 0.153 -2.092 3.415", "Ge 1.207 -2.020 5.727", "Ge 3.567 -2.093 6.661", "Ge 4.756 -2.024 8.967", "Ge 0.153 2.092 3.415", "Ge 1.207 2.020 5.727", "Ge 3.567 2.093 6.661", "Ge 4.756 2.024 8.967", "Ge 0.247 0.000 6.754", "Ge 1.415 0.000 9.061", "Ge 3.794 0.000 9.995", "Ge 4.850 0.000 12.328", "Sb -0.215 0.000 0.231"]}}, "gaps_there_on_HSE06's_mesh_eV": {"HSE06": 0.0, "r2SCAN": 0.0}, "notes_on_the_results": {"doubts": ["HSE06's estimate is rough, since on its coarser k-mesh the same estimate of r²SCAN's own stress is 6% off."]}, "run_times": ["r²SCAN relaxation of the crystal, in VASP, 2 runs (2 atoms): 35 to 154 s each on 16 vCPUs (AMD EPYC).", "r²SCAN relaxations of the crystal with its guest, in VASP (16 atoms): 2,998 s on 32 vCPUs (AMD EPYC).", "r²SCAN relaxation of the crystal, in VASP (16 atoms): 15,046 s on 32 vCPUs (AMD EPYC).", "r²SCAN relaxations along the path, in VASP, 15 runs (16 atoms): 1,464 to 8,289 s each on 32 vCPUs (AMD EPYC, Intel Xeon).", "r²SCAN relaxations along the path, in VASP, 7 runs (2 atoms): 726 to 1,581 s each on 16 vCPUs (AMD EPYC, Intel Xeon).", "r²SCAN phonons and stiffness of the unstrained crystal, in VASP (32 atoms): 3,230 s on 32 vCPUs (AMD EPYC).", "r²SCAN phonons and stiffness of the strained crystal, in VASP (32 atoms): 5,854 s on 32 vCPUs (Intel Xeon).", "r²SCAN single point at the peak, and a trial of moments, in VASP (16 atoms): 2,199 s on 32 vCPUs (AMD EPYC).", "HSE06 single point at the peak, in VASP (16 atoms): 9,158 s on 32 vCPUs (AMD EPYC).", "r²SCAN single point at the peak, in VASP (16 atoms): 155 s on 32 vCPUs (Intel Xeon).", "PBEsol relaxation of the crystal, in VASP (16 atoms): 1,054 s on 32 vCPUs (Intel Xeon).", "PBEsol relaxations along the path, in VASP, 14 runs (16 atoms): 1,215 to 7,336 s each on 32 vCPUs (AMD EPYC, Intel Xeon).", "PBEsol relaxation of the crystal, in VASP (2 atoms): 47 s on 16 vCPUs (AMD EPYC).", "PBEsol relaxations along the path, in VASP (2 atoms): 526 s on 16 vCPUs (AMD EPYC).", "RPBE relaxation of the crystal, in VASP (16 atoms): 1,072 s on 32 vCPUs (Intel Xeon).", "RPBE relaxations along the path, in VASP, 13 runs (16 atoms): 1,378 to 15,992 s each on 32 vCPUs (AMD EPYC, Intel Xeon).", "RPBE relaxation of the crystal, in VASP (2 atoms): 286 s on 16 vCPUs (AMD EPYC).", "RPBE relaxations along the path, in VASP (2 atoms): 551 s on 16 vCPUs (AMD EPYC)."]}